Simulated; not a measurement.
{"material": "I4/mmm Ba₄Sb₂O(101) on C2/c Y₂SiO₅(11-1)", "family": "junctions of semiconductors and insulators", "design": {"substrate": "Y2SiO5", "film": "Ba4Sb2O", "fit": 1}, "method": "One abrupt interface between two stoichiometric slabs in vacuum, at 0 K, with the film strained to the substrate. Indices are on the axes of each space group's standard setting. Each crystal was relaxed beforehand in r²SCAN+rVV10 in VASP. The learned potential PET-MAD ranked its faces and endings, and with D3 chose the arrangement, and but for magnetic metals and some other magnets set the film's thinning and inner displacements and each slab's far face, which DFT holds as they are. r²SCAN+rVV10 in our DFT code (PAW, 480 eV, dipole correction) relaxed up to 6 Å on each side of the interface, and the same atoms of each slab alone, for up to three pairs of endings. The values are those of the pair with the highest work of separation less the cost of its two cuts, which is the potential's less what the bare slabs gain in DFT. Band edges are those of the unstrained bulk crystals in HSE06, plus any spin–orbit shift from r²SCAN in VASP, lined up by the atoms' potentials in each slab's middle, and followed to the interface along any field there.", "check_against_measurements": {"summary": "The valence offsets were compared with published measurements on 103 pairs, whatever face was measured, and the conduction offsets on 40, many of them derived from measured gaps. They were 0.91 and 0.93 eV off (root mean square). Half of the valence offsets were within 0.38 eV, but 19 missed by over 1 eV, and the worst by 3.9 eV. Sorted afterwards, those with a face that is said to be made neutral by a partly filled plane, or with a warning of a field, did no better than predicting no change, and those with a gap of over 6 eV were about 1.2 eV off. The work and the dipole are unchecked. About a fifth of the library was added after this comparison: most of its magnets, ordered alloys and semimetals, every crystal of over 24 atoms, and those with Pr, Nd or a noble gas.", "properties": {"valence offset": {"bar": "missed, with a mean error in a change of 0.92 eV, against a bar of 0.35 and 1.76 for predicting no change", "least_change_taken_as_resolved": "0.95 eV"}, "conduction offset": {"bar": "missed, with a mean error in a change of 0.70 eV, against a bar of 0.35 and 1.42 for predicting no change", "least_change_taken_as_resolved": "0.95 eV"}}}, "known_limit": "Our DFT code often warns that a k-mesh, which is shifted off Γ, lacks the crystal's symmetry. For 107 bulk crystals with that warning, the HSE06 gaps were within 0.1 eV of VASP's. Its effect on the slabs is untested.", "warnings": ["Only those faces of Y₂SiO₅ that have small cells were tried, so it may have one of lower energy.", "Nothing tests how far the two crystals would react in time, or whether this interface could be grown. Other faces, endings or oxygen contents can give very different values."], "caution": "Some of these results are doubtful; see the notes after them.", "substrate": {"formula": "Y2SiO5", "space_group": "C2/c", "lattice_lengths_A": [14.412, 6.704, 10.377], "face": "(11-1)", "cells_in_the_ending": 1, "outer_planes_before_relaxing": "YO₂, YSiO₃ at 0.9 Å, Y₂O at 1.6 Å, O₂ at 2.1 Å (the cut goes through a plane of YO₃, and leaves it partly filled, with YO₂)", "on_the_relaxed_bare_face": "each element's outermost atom lies at a depth of 0.0 Å for O, 0.3 Å for Y and 1.0 Å for Si", "hse06_gap_eV": 6.56, "r2scan_rvv10_gap_without_spin_orbit_coupling_eV": 5.42, "spin_orbit_coupling_included": true, "bare_ionisation_energy_eV": 6.91, "bare_electron_affinity_eV": 0.35}, "film": {"formula": "Ba4Sb2O", "space_group": "I4/mmm", "lattice_lengths_A": [5.251, 5.251, 18.231], "face": "(101)", "cells_in_the_ending": 1, "outer_planes_before_relaxing": "Ba, Sb at 1.0 Å, Ba at 1.7 Å, Sb at 2.4 Å", "on_the_relaxed_bare_face": "each element's outermost atom lies at a depth of 0.0 Å for Ba, 0.9 Å for Sb and 3.6 Å for O", "note": "The lattice lengths are the unstrained crystal's, and the bare levels the strained film's.", "hse06_gap_eV": 0.96, "r2scan_rvv10_gap_without_spin_orbit_coupling_eV": 0.91, "spin_orbit_coupling_included": true, "bare_ionisation_energy_eV": 2.72, "bare_electron_affinity_eV": 1.76}, "fit": "3 cells of Ba₄Sb₂O(101) on 2 of Y₂SiO₅(11-1), with [13-1] along [011], in 151.7 Å² and 361 atoms; the film is strained by +1.3% and +0.2% in the plane and −0.3% along its normal", "values": {"valence_offset_eV": 3.95, "conduction_offset_eV": -1.66, "work_of_separation_J_per_m2": 1.17, "shortest_distance_across_A": 2.48, "interface_dipole_eV": -0.24, "alignment": "straddling (type I), with the lower conduction edge in Ba₄Sb₂O and the higher valence edge in Ba₄Sb₂O"}, "standard_errors": {}, "definitions": {"valence_offset_eV": "The film's valence edge less the substrate's.", "conduction_offset_eV": "The film's conduction edge less the substrate's.", "work_of_separation_J_per_m2": "The energy to part the interface into two relaxed slabs, with the film still strained.", "shortest_distance_across_A": "The shortest distance between an atom of the substrate and one of the film.", "interface_dipole_eV": "How far joining raises the film's levels against the substrate's, from where a common vacuum level puts them."}, "search": ["the learned potential PET-MAD, with D3's dispersion, relaxed 32 placings of 2 pairs of endings, and has a work of separation of 1.22 J/m² for this one", "Y₂SiO₅ ends, before relaxing and in one cell of its face, in YO₂, YSiO₃ at 0.9 Å, Y₂O at 1.6 Å, O₂ at 2.1 Å (the cut goes through a plane of YO₃, and leaves it partly filled, with YO₂)", "Ba₄Sb₂O ends, before relaxing and in one cell of its face, in Ba, Sb at 1.0 Å, Ba at 1.7 Å, Sb at 2.4 Å"], "other_endings": ["in the same DFT with Ba₄Sb₂O ending in BaO, Ba at 0.9 Å, Sb at 1.8 Å, Ba at 2.5 Å, which ranks 0.16 J/m² behind: valence offset +4.35 eV, conduction offset −1.25 eV, dipole −0.44 eV and work of separation 1.00 J/m², with a bare ionisation energy of 2.12 eV for Ba₄Sb₂O and O–Y nearest across (its joined cell's furthest atom, of O, moved 1.00 Å)"], "bonding": "shortest distance across 2.48 Å (Ba–O, the film's atom first); contacts within 1.17 times their covalent radii and 0.7 Å of both atoms' shortest: Ba–O 5.3 per nm² at 2.48–3.05 Å, Sb–Y 3.3 per nm² at 2.98–3.56 Å, Ba–Si 0.7 per nm² at 3.22 Å", "structure": {"cell_A": [[7.843, 9.545, 0.0], [-8.052, 9.545, 0.0], [0.0, 0.0, 60.48]], "symbols": "O O Y O O Y O Si O Y Y O O O Si O O Si O O O Y Y O Si O Y O O Y O O O O Y O O Y O Si O Y Y O O O Si O O Si O O O Y Y O Si O Y O O Y O O O O Y O O Y O Si O Y Y O O O Si O O Si O O O Y Y O Si O Y O O Y O O O O Y O O Y O Si O Y Y O O O Si O O Si O O O Y Y O Si O Y O O Y O O O O Y O O Y O Si O Y Y O O O Si O O Si O O O Y Y O Si O Y O O Y O O O O Y O O Y O Si O Y Y O O O Si O O Si O O O Y Y O Si O Y O O Y O O O O Y O O Y O Si O Y Y O O O Si O O Si O O O Y Y O Si O Y O O Y O O O O Y O O Y O Si O Y Y O O O Si O O Si O O O Y Y O Si O Y O O Y O O Ba O Ba Sb Ba Sb Ba Ba O Ba Sb Ba Sb Ba Ba O Ba Sb Ba Sb Ba Ba O Ba Sb Ba Sb Ba Ba O Ba Sb Ba Sb Ba Ba O Ba Sb Ba Sb Ba Ba O Ba Sb Ba Sb Ba Ba O Ba Sb Ba Sb Ba Ba O Ba Sb Ba Sb Ba Ba O Ba Sb Ba Sb Ba Ba O Ba Sb Ba Sb Ba Ba O Ba Sb Ba Sb Ba Ba O Ba Sb Ba Sb Ba Ba O Ba Sb Ba Sb Ba Ba O Ba Sb Ba Sb Ba", "substrate_atoms": 256, "positions_from_the_learned_potential_A": [[3.55, 8.67, 6.63], [0.92, 3.66, 6.8], [4.08, 6.62, 6.95], [0.16, 1.09, 7.73], [-5.43, 11.06, 7.4], [1.41, 8.83, 7.49], [-2.6, 14.47, 7.42], [1.23, 2.33, 7.65], [2.19, 6.56, 7.83], [-3.66, 10.09, 8.2], [0.46, 5.21, 8.26], [-0.52, 17.05, 8.26], [4.87, 7.45, 8.78], [-2.72, 12.05, 8.77], [-2.75, 13.68, 8.82], [1.17, 2.96, 9.19], [2.55, 8.98, 9.32], [6.35, 7.93, 9.31], [6.09, 9.52, 9.54], [-1.35, 13.97, 9.68], [-4.05, 14.2, 9.67], [3.17, 6.75, 10.18], [-0.83, 11.52, 10.09], [1.36, 5.56, 10.34], [-5.76, 9.6, 10.81], [-1.5, 16.83, 10.79], [2.39, 3.55, 10.93], [-7.34, 9.86, 10.98], [-4.88, 10.95, 10.98], [-0.57, 14.94, 11.59], [2.82, 8.43, 11.74], [0.4, 3.33, 11.86], [-1.77, 11.02, 12.09], [3.73, 5.92, 12.26], [7.01, 8.9, 12.34], [-4.55, 12.92, 12.94], [-2.11, 14.02, 12.95], [-3.77, 10.78, 12.97], [0.18, 7.06, 13.05], [-3.69, 14.28, 13.18], [5.17, 8.8, 13.55], [-0.71, 12.35, 13.74], [3.34, 7.6, 13.8], [-5.45, 9.74, 14.1], [-0.2, 9.87, 14.26], [0.32, 4.82, 14.45], [0.21, 6.44, 14.56], [4.05, 5.29, 14.7], [-2.6, 11.42, 14.82], [-6.71, 10.27, 14.96], [1.23, 2.35, 15.07], [1.64, 6.84, 15.26], [-1.16, 16.51, 15.42], [6.05, 9.11, 15.72], [2.15, 4.36, 15.78], [4.22, 7.9, 15.97], [-2.92, 11.97, 16.34], [-6.68, 9.65, 16.47], [-2.83, 15.47, 16.55], [-4.49, 12.23, 16.57], [-2.06, 13.33, 16.58], [2.38, 7.8, 17.18], [-2.28, 10.79, 17.26], [3.21, 5.69, 17.43], [1.16, 3.86, 17.69], [6.56, 8.31, 17.85], [-6.06, 11.29, 17.93], [-1.72, 15.31, 18.53], [0.82, 6.86, 18.54], [-0.95, 13.17, 18.56], [3.01, 9.44, 18.64], [-0.86, 16.67, 18.78], [0.16, 1.64, 19.14], [2.22, 5.19, 19.33], [-1.78, 9.98, 19.39], [-2.62, 12.13, 19.69], [-5.32, 12.26, 19.86], [3.15, 7.2, 20.04], [3.04, 8.83, 20.15], [-1.18, 17.22, 20.29], [0.33, 4.26, 20.41], [-3.88, 12.65, 20.55], [-4.0, 14.28, 20.66], [4.47, 9.22, 20.85], [1.77, 9.35, 21.01], [1.03, 1.95, 21.32], [4.98, 6.75, 21.37], [-0.9, 10.29, 21.56], [0.01, 4.81, 21.93], [-3.86, 12.04, 22.06], [0.1, 8.31, 22.14], [-1.67, 14.62, 22.17], [0.87, 6.17, 22.17], [-2.74, 10.19, 22.77], [0.65, 3.63, 22.85], [6.04, 8.07, 23.02], [4.01, 6.18, 23.29], [-6.49, 10.67, 23.44], [-3.18, 13.64, 23.54], [1.15, 8.13, 24.21], [3.61, 9.21, 24.05], [1.97, 5.94, 24.13], [-2.35, 11.68, 24.43], [2.06, 9.48, 24.32], [2.99, 3.96, 24.73], [5.01, 7.57, 24.93], [1.13, 2.8, 24.97], [0.33, 4.95, 25.41], [-2.46, 14.44, 25.55], [-1.99, 9.47, 25.92], [-2.17, 11.08, 25.94], [-6.12, 10.08, 25.88], [3.15, 6.55, 25.89], [-1.04, 14.93, 26.24], [-1.27, 16.56, 26.28], [-0.65, 11.53, 26.42], [-3.35, 11.64, 26.94], [-4.3, 13.79, 26.8], [-0.12, 18.47, 26.62], [1.91, 3.05, 27.2], [3.12, 7.2, 27.39], [-0.86, 14.25, 27.7], [-5.26, 10.58, 27.9], [1.62, 7.54, 27.9], [4.04, 8.53, 27.29], [-0.01, 2.83, 28.32], [3.73, 5.95, 28.25], [-7.5, 10.18, 28.39], [-4.4, 8.67, 6.63], [0.82, 13.21, 6.8], [-3.86, 6.62, 6.95], [0.05, 10.64, 7.73], [2.51, 11.06, 7.4], [-6.54, 8.83, 7.49], [-2.5, 4.92, 7.42], [1.13, 11.87, 7.65], [2.09, 16.1, 7.83], [4.29, 10.09, 8.2], [0.36, 14.76, 8.26], [-0.42, 7.51, 8.26], [-3.08, 7.45, 8.78], [5.22, 12.05, 8.77], [-2.64, 4.13, 8.82], [1.07, 12.5, 9.19], [-5.4, 8.98, 9.32], [-1.59, 7.93, 9.31], [-1.85, 9.52, 9.54], [-1.24, 4.43, 9.68], [3.89, 14.2, 9.67], [-4.78, 6.75, 10.18], [-0.73, 1.97, 10.09], [1.25, 15.1, 10.34], [2.18, 9.6, 10.81], [-1.39, 7.28, 10.79], [2.28, 13.1, 10.93], [0.61, 9.86, 10.98], [3.07, 10.95, 10.98], [-0.47, 5.4, 11.59], [-5.12, 8.43, 11.74], [0.3, 12.87, 11.86], [6.18, 11.02, 12.09], [-4.22, 5.92, 12.26], [-0.94, 8.9, 12.34], [3.4, 12.92, 12.94], [-2.01, 4.47, 12.95], [4.17, 10.78, 12.97], [0.08, 16.6, 13.05], [-3.58, 4.74, 13.18], [-2.77, 8.8, 13.55], [-0.61, 2.8, 13.74], [-4.6, 7.6, 13.8], [2.5, 9.74, 14.1], [-0.1, 0.33, 14.26], [0.22, 14.36, 14.45], [0.1, 15.99, 14.56], [-3.9, 5.29, 14.7], [5.34, 11.42, 14.82], [1.24, 10.27, 14.96], [1.12, 11.89, 15.07], [1.54, 16.38, 15.26], [-1.05, 6.97, 15.42], [-1.9, 9.11, 15.72], [2.05, 13.9, 15.78], [-3.73, 7.9, 15.97], [5.03, 11.97, 16.34], [1.26, 9.65, 16.47], [-2.73, 5.93, 16.55], [3.45, 12.23, 16.57], [-1.96, 3.79, 16.58], [-5.57, 7.8, 17.18], [5.66, 10.79, 17.26], [-4.73, 5.69, 17.43], [1.06, 13.41, 17.69], [-1.39, 8.31, 17.85], [1.89, 11.29, 17.93], [-1.61, 5.76, 18.53], [0.71, 16.4, 18.54], [-0.84, 3.62, 18.56], [-4.94, 9.44, 18.64], [-0.76, 7.12, 18.78], [0.05, 11.19, 19.14], [2.12, 14.73, 19.33], [6.17, 9.98, 19.39], [5.33, 12.13, 19.69], [2.63, 12.26, 19.86], [-4.8, 7.2, 20.04], [-4.91, 8.83, 20.15], [-1.07, 7.67, 20.29], [0.22, 13.81, 20.41], [4.06, 12.65, 20.55], [-3.89, 4.73, 20.66], [-3.48, 9.22, 20.85], [-6.17, 9.35, 21.01], [0.93, 11.49, 21.32], [-2.97, 6.75, 21.37], [7.05, 10.29, 21.56], [-0.09, 14.36, 21.93], [4.09, 12.04, 22.06], [-0.01, 17.86, 22.14], [-1.56, 5.07, 22.17], [0.77, 15.72, 22.17], [5.21, 10.19, 22.77], [0.54, 13.17, 22.85], [-1.91, 8.07, 23.02], [-3.96, 6.24, 23.3], [1.38, 10.66, 23.43], [-3.12, 4.15, 23.49], [-6.82, 8.2, 24.26], [-4.29, 9.18, 24.11], [1.89, 15.61, 24.2], [-1.96, 2.33, 24.14], [-5.83, 9.51, 24.36], [2.87, 13.61, 24.74], [-2.83, 7.53, 24.96], [1.05, 12.37, 24.95], [0.22, 14.5, 25.3], [-2.35, 5.11, 25.49], [6.06, 9.61, 25.42], [5.9, 11.22, 25.62], [1.8, 10.05, 25.84], [-4.76, 6.8, 26.02], [-0.93, 5.45, 26.3], [-1.01, 7.07, 26.38], [-0.55, 2.1, 26.32], [4.62, 11.73, 26.46], [3.72, 13.86, 26.81], [0.15, 8.93, 26.9], [2.0, 12.56, 27.15], [-5.17, 7.2, 27.6], [-1.01, 4.78, 27.78], [3.14, 10.54, 27.62], [1.07, 16.94, 27.72], [-4.39, 8.55, 28.09], [0.2, 12.3, 28.27], [-4.62, 5.85, 28.34], [1.06, 10.26, 28.49], [-0.5, 16.22, 53.85], [-5.71, 7.37, 53.61], [-0.41, 9.64, 52.69], [-0.49, 13.22, 51.99], [2.15, 15.43, 51.45], [-0.52, 18.03, 50.7], [2.18, 11.93, 49.71], [-0.49, 14.9, 48.87], [2.16, 14.9, 48.87], [-5.72, 8.4, 48.01], [-0.47, 11.75, 47.05], [2.17, 14.17, 46.35], [-0.5, 16.58, 45.65], [2.2, 10.4, 44.69], [-0.48, 13.44, 43.84], [2.17, 13.43, 43.84], [-5.7, 6.93, 42.98], [-0.45, 10.29, 42.02], [2.18, 12.71, 41.32], [-0.49, 15.12, 40.62], [-0.54, 18.48, 39.66], [-0.46, 11.98, 38.8], [2.19, 11.97, 38.8], [2.16, 15.02, 37.95], [-5.74, 8.83, 36.99], [2.2, 11.24, 36.29], [-0.47, 13.66, 35.59], [-0.55, 16.98, 34.61], [-0.44, 10.5, 33.88], [2.2, 10.35, 33.73], [2.22, 13.71, 33.0], [-5.69, 7.43, 32.1], [1.92, 9.9, 31.1], [-0.45, 12.55, 31.16], [-0.47, 15.78, 29.72], [2.25, 6.67, 53.85], [4.89, 7.37, 53.61], [-5.71, 9.64, 52.69], [2.26, 3.67, 51.99], [-3.15, 15.43, 51.45], [2.24, 8.49, 50.7], [-3.11, 11.93, 49.71], [2.26, 5.36, 48.87], [-3.14, 14.9, 48.87], [4.88, 8.4, 48.01], [-5.77, 11.75, 47.05], [-3.13, 14.17, 46.35], [2.25, 7.04, 45.65], [-3.1, 10.4, 44.69], [2.28, 3.89, 43.84], [-3.13, 13.43, 43.84], [4.9, 6.93, 42.98], [-5.75, 10.29, 42.02], [-3.12, 12.71, 41.32], [2.27, 5.58, 40.62], [2.22, 8.93, 39.66], [-5.76, 11.98, 38.8], [-3.11, 11.97, 38.8], [-3.14, 15.02, 37.95], [4.86, 8.83, 36.99], [-3.1, 11.24, 36.29], [2.28, 4.11, 35.59], [2.27, 7.6, 34.6], [-5.75, 10.48, 33.79], [-3.1, 10.37, 33.69], [-3.14, 13.66, 33.03], [4.9, 7.41, 32.06], [-3.05, 9.86, 31.21], [-5.73, 12.25, 30.71], [2.18, 6.09, 30.26], [-3.05, 6.67, 53.85], [-0.41, 7.37, 53.61], [4.88, 9.64, 52.69], [-3.04, 3.67, 51.99], [-0.4, 5.89, 51.45], [-3.06, 8.49, 50.7], [-0.36, 2.39, 49.71], [-3.04, 5.36, 48.87], [-0.39, 5.35, 48.87], [-0.42, 8.4, 48.01], [4.83, 11.75, 47.05], [-0.38, 4.62, 46.35], [-3.05, 7.04, 45.65], [-0.34, 0.85, 44.69], [-3.02, 3.89, 43.84], [-0.37, 3.89, 43.84], [-0.4, 6.93, 42.98], [4.84, 10.29, 42.02], [-0.36, 3.16, 41.32], [-3.03, 5.58, 40.62], [-3.08, 8.93, 39.66], [4.84, 11.98, 38.8], [-0.36, 2.43, 38.8], [-0.39, 5.47, 37.95], [-0.44, 8.83, 36.99], [-0.35, 1.7, 36.29], [-3.01, 4.11, 35.59], [-3.08, 7.54, 34.6], [4.83, 10.52, 33.56], [-0.35, 1.23, 33.58], [-0.34, 3.85, 33.04], [-0.46, 7.4, 32.14], [-0.19, 0.23, 31.03], [4.86, 12.02, 30.15], [-2.66, 5.93, 29.89]], "relaxed_positions_A": [[3.55, 8.67, 6.63], [0.92, 3.66, 6.8], [4.08, 6.62, 6.95], [0.16, 1.09, 7.73], [-5.43, 11.06, 7.4], [1.41, 8.83, 7.49], [-2.6, 14.47, 7.42], [1.23, 2.33, 7.65], [2.19, 6.56, 7.83], [-3.66, 10.09, 8.2], [0.46, 5.21, 8.26], [-0.52, 17.05, 8.26], [4.87, 7.45, 8.78], [-2.72, 12.05, 8.77], [-2.75, 13.68, 8.82], [1.17, 2.96, 9.19], [2.55, 8.98, 9.32], [6.35, 7.93, 9.31], [6.09, 9.52, 9.54], [-1.35, 13.97, 9.68], [-4.05, 14.2, 9.67], [3.17, 6.75, 10.18], [-0.83, 11.52, 10.09], [1.36, 5.56, 10.34], [-5.76, 9.6, 10.81], [-1.5, 16.83, 10.79], [2.39, 3.55, 10.93], [-7.34, 9.86, 10.98], [-4.88, 10.95, 10.98], [-0.57, 14.94, 11.59], [2.82, 8.43, 11.74], [0.4, 3.33, 11.86], [-1.77, 11.02, 12.09], [3.73, 5.92, 12.26], [7.01, 8.9, 12.34], [-4.55, 12.92, 12.94], [-2.11, 14.02, 12.95], [-3.77, 10.78, 12.97], [0.18, 7.06, 13.05], [-3.69, 14.28, 13.18], [5.17, 8.8, 13.55], [-0.71, 12.35, 13.74], [3.34, 7.6, 13.8], [-5.45, 9.74, 14.1], [-0.2, 9.87, 14.26], [0.32, 4.82, 14.45], [0.21, 6.44, 14.56], [4.05, 5.29, 14.7], [-2.6, 11.42, 14.82], [-6.71, 10.27, 14.96], [1.23, 2.35, 15.07], [1.64, 6.84, 15.26], [-1.16, 16.51, 15.42], [6.05, 9.11, 15.72], [2.15, 4.36, 15.78], [4.22, 7.9, 15.97], [-2.92, 11.97, 16.34], [-6.68, 9.65, 16.47], [-2.83, 15.47, 16.55], [-4.49, 12.23, 16.57], [-2.06, 13.33, 16.58], [2.38, 7.8, 17.18], [-2.28, 10.79, 17.26], [3.21, 5.69, 17.43], [1.16, 3.86, 17.69], [6.56, 8.31, 17.85], [-6.06, 11.29, 17.93], [-1.72, 15.31, 18.53], [0.82, 6.86, 18.54], [-0.95, 13.17, 18.56], [3.01, 9.44, 18.64], [-0.86, 16.67, 18.78], [0.16, 1.64, 19.14], [2.22, 5.19, 19.33], [-1.78, 9.98, 19.39], [-2.62, 12.13, 19.69], [-5.32, 12.26, 19.86], [3.15, 7.2, 20.04], [3.04, 8.83, 20.15], [-1.18, 17.22, 20.29], [0.33, 4.26, 20.41], [-3.88, 12.65, 20.55], [-4.0, 14.28, 20.66], [4.47, 9.22, 20.85], [1.77, 9.35, 21.01], [1.03, 1.95, 21.32], [4.98, 6.75, 21.37], [-0.9, 10.29, 21.56], [0.01, 4.81, 21.93], [-3.86, 12.04, 22.06], [0.1, 8.31, 22.14], [-1.67, 14.62, 22.17], [0.87, 6.17, 22.17], [-2.74, 10.19, 22.77], [0.65, 3.63, 22.85], [6.04, 8.07, 23.02], [4.0, 6.19, 23.28], [-6.48, 10.68, 23.43], [-3.19, 13.65, 23.55], [1.17, 8.12, 24.16], [3.61, 9.22, 24.04], [1.97, 5.94, 24.13], [-2.32, 11.69, 24.41], [2.05, 9.48, 24.32], [2.99, 3.96, 24.74], [5.0, 7.58, 24.94], [1.13, 2.81, 24.98], [0.33, 4.94, 25.41], [-2.46, 14.47, 25.54], [-1.98, 9.48, 25.89], [-2.16, 11.1, 25.93], [-6.12, 10.09, 25.87], [3.14, 6.53, 25.89], [-1.04, 14.95, 26.23], [-1.26, 16.58, 26.27], [-0.65, 11.54, 26.44], [-3.36, 11.63, 26.92], [-4.28, 13.79, 26.82], [-0.12, 18.5, 26.62], [1.91, 3.06, 27.19], [3.14, 7.22, 27.38], [-0.86, 14.27, 27.69], [-5.26, 10.57, 27.91], [1.65, 7.59, 27.9], [4.07, 8.53, 27.21], [-0.0, 2.86, 28.33], [3.74, 5.97, 28.25], [-7.49, 10.2, 28.39], [-4.4, 8.67, 6.63], [0.82, 13.21, 6.8], [-3.86, 6.62, 6.95], [0.05, 10.64, 7.73], [2.51, 11.06, 7.4], [-6.54, 8.83, 7.49], [-2.5, 4.92, 7.42], [1.13, 11.87, 7.65], [2.09, 16.1, 7.83], [4.29, 10.09, 8.2], [0.36, 14.76, 8.26], [-0.42, 7.51, 8.26], [-3.08, 7.45, 8.78], [5.22, 12.05, 8.77], [-2.64, 4.13, 8.82], [1.07, 12.5, 9.19], [-5.4, 8.98, 9.32], [-1.59, 7.93, 9.31], [-1.85, 9.52, 9.54], [-1.24, 4.43, 9.68], [3.89, 14.2, 9.67], [-4.78, 6.75, 10.18], [-0.73, 1.97, 10.09], [1.25, 15.1, 10.34], [2.18, 9.6, 10.81], [-1.39, 7.28, 10.79], [2.28, 13.1, 10.93], [0.61, 9.86, 10.98], [3.07, 10.95, 10.98], [-0.47, 5.4, 11.59], [-5.12, 8.43, 11.74], [0.3, 12.87, 11.86], [6.18, 11.02, 12.09], [-4.22, 5.92, 12.26], [-0.94, 8.9, 12.34], [3.4, 12.92, 12.94], [-2.01, 4.47, 12.95], [4.17, 10.78, 12.97], [0.08, 16.6, 13.05], [-3.58, 4.74, 13.18], [-2.77, 8.8, 13.55], [-0.61, 2.8, 13.74], [-4.6, 7.6, 13.8], [2.5, 9.74, 14.1], [-0.1, 0.33, 14.26], [0.22, 14.36, 14.45], [0.1, 15.99, 14.56], [-3.9, 5.29, 14.7], [5.34, 11.42, 14.82], [1.24, 10.27, 14.96], [1.12, 11.89, 15.07], [1.54, 16.38, 15.26], [-1.05, 6.97, 15.42], [-1.9, 9.11, 15.72], [2.05, 13.9, 15.78], [-3.73, 7.9, 15.97], [5.03, 11.97, 16.34], [1.26, 9.65, 16.47], [-2.73, 5.93, 16.55], [3.45, 12.23, 16.57], [-1.96, 3.79, 16.58], [-5.57, 7.8, 17.18], [5.66, 10.79, 17.26], [-4.73, 5.69, 17.43], [1.06, 13.41, 17.69], [-1.39, 8.31, 17.85], [1.89, 11.29, 17.93], [-1.61, 5.76, 18.53], [0.71, 16.4, 18.54], [-0.84, 3.62, 18.56], [-4.94, 9.44, 18.64], [-0.76, 7.12, 18.78], [0.05, 11.19, 19.14], [2.12, 14.73, 19.33], [6.17, 9.98, 19.39], [5.33, 12.13, 19.69], [2.63, 12.26, 19.86], [-4.8, 7.2, 20.04], [-4.91, 8.83, 20.15], [-1.07, 7.67, 20.29], [0.22, 13.81, 20.41], [4.06, 12.65, 20.55], [-3.89, 4.73, 20.66], [-3.48, 9.22, 20.85], [-6.17, 9.35, 21.01], [0.93, 11.49, 21.32], [-2.97, 6.75, 21.37], [7.05, 10.29, 21.56], [-0.09, 14.36, 21.93], [4.09, 12.04, 22.06], [-0.01, 17.86, 22.14], [-1.56, 5.07, 22.17], [0.77, 15.72, 22.17], [5.21, 10.19, 22.77], [0.54, 13.17, 22.85], [-1.91, 8.07, 23.02], [-3.96, 6.25, 23.28], [1.38, 10.66, 23.43], [-3.12, 4.16, 23.5], [-6.81, 8.2, 24.24], [-4.29, 9.18, 24.09], [1.89, 15.61, 24.2], [-1.96, 2.35, 24.13], [-5.83, 9.52, 24.36], [2.87, 13.62, 24.73], [-2.83, 7.54, 24.97], [1.05, 12.37, 24.97], [0.22, 14.51, 25.28], [-2.35, 5.14, 25.45], [6.06, 9.61, 25.39], [5.9, 11.22, 25.61], [1.79, 10.04, 25.84], [-4.75, 6.8, 26.01], [-0.94, 5.45, 26.29], [-1.0, 7.08, 26.38], [-0.55, 2.09, 26.32], [4.62, 11.72, 26.45], [3.74, 13.86, 26.8], [0.13, 8.96, 26.94], [2.02, 12.56, 27.12], [-5.16, 7.21, 27.59], [-1.08, 4.75, 27.75], [3.14, 10.53, 27.61], [1.09, 16.97, 27.69], [-4.36, 8.55, 28.07], [0.23, 12.35, 28.28], [-4.64, 5.84, 28.32], [1.07, 10.3, 28.5], [-0.54, 16.23, 53.85], [-5.74, 7.38, 53.61], [-0.45, 9.66, 52.68], [-0.53, 13.23, 51.99], [2.11, 15.45, 51.44], [-0.55, 18.05, 50.69], [2.15, 11.94, 49.71], [-0.53, 14.91, 48.86], [2.12, 14.91, 48.86], [-5.75, 8.41, 48.01], [-0.51, 11.77, 47.04], [2.13, 14.18, 46.35], [-0.54, 16.6, 45.65], [2.17, 10.41, 44.69], [-0.51, 13.45, 43.83], [2.14, 13.45, 43.83], [-5.74, 6.95, 42.97], [-0.49, 10.31, 42.01], [2.15, 12.72, 41.32], [-0.52, 15.13, 40.62], [-0.57, 18.49, 39.66], [-0.5, 11.99, 38.8], [2.15, 11.98, 38.8], [2.12, 15.03, 37.94], [-5.77, 8.84, 36.98], [2.16, 11.26, 36.28], [-0.51, 13.67, 35.59], [-0.56, 17.01, 34.6], [-0.48, 10.5, 33.87], [2.16, 10.43, 33.7], [2.12, 13.63, 33.01], [-5.72, 7.4, 32.04], [1.88, 9.91, 31.08], [-0.57, 12.55, 31.14], [-0.53, 15.81, 29.69], [2.21, 6.69, 53.85], [4.85, 7.38, 53.61], [-5.75, 9.66, 52.68], [2.23, 3.69, 51.99], [-3.18, 15.45, 51.44], [2.2, 8.5, 50.69], [-3.15, 11.94, 49.71], [2.23, 5.37, 48.86], [-3.18, 14.91, 48.86], [4.84, 8.41, 48.01], [-5.8, 11.77, 47.04], [-3.17, 14.18, 46.35], [2.22, 7.05, 45.65], [-3.13, 10.41, 44.69], [2.24, 3.91, 43.83], [-3.16, 13.45, 43.83], [4.86, 6.95, 42.97], [-5.79, 10.31, 42.01], [-3.15, 12.72, 41.32], [2.23, 5.59, 40.62], [2.18, 8.95, 39.66], [-5.79, 11.99, 38.8], [-3.15, 11.98, 38.8], [-3.18, 15.03, 37.94], [4.83, 8.84, 36.98], [-3.14, 11.26, 36.28], [2.25, 4.13, 35.59], [2.24, 7.64, 34.62], [-5.78, 10.47, 33.77], [-3.14, 10.34, 33.7], [-3.18, 13.68, 33.05], [4.89, 7.45, 32.03], [-3.08, 9.86, 31.21], [-5.7, 12.27, 30.7], [2.2, 6.1, 30.25], [-3.08, 6.69, 53.85], [-0.45, 7.38, 53.61], [4.85, 9.66, 52.68], [-3.07, 3.69, 51.99], [-0.43, 5.9, 51.44], [-3.1, 8.5, 50.69], [-0.4, 2.4, 49.71], [-3.07, 5.37, 48.86], [-0.42, 5.36, 48.86], [-0.45, 8.41, 48.01], [4.79, 11.77, 47.04], [-0.41, 4.64, 46.35], [-3.08, 7.05, 45.65], [-0.38, 0.87, 44.69], [-3.06, 3.91, 43.83], [-0.41, 3.9, 43.83], [-0.44, 6.95, 42.97], [4.81, 10.31, 42.01], [-0.4, 3.18, 41.32], [-3.07, 5.59, 40.62], [-3.12, 8.95, 39.66], [4.8, 11.99, 38.8], [-0.39, 2.44, 38.8], [-0.42, 5.48, 37.94], [-0.47, 8.84, 36.98], [-0.38, 1.71, 36.28], [-3.05, 4.13, 35.59], [-3.13, 7.57, 34.61], [4.8, 10.55, 33.57], [-0.37, 1.26, 33.55], [-0.34, 3.86, 33.06], [-0.48, 7.42, 32.09], [-0.23, 0.27, 31.01], [4.82, 12.0, 30.16], [-2.8, 5.91, 29.99]], "largest_force_eV_per_A": 0.053}, "notes_on_the_results": {"warnings": ["Y₂SiO₅'s bare levels, and so the dipole, are those of its partly filled plane, and may be far from a real surface's. So may the line-up, where the crystals hardly bond."]}, "run_times": ["structure search with the learned potential PET-MAD and D3 (361 atoms): 1,279 s on 16 vCPUs (AMD EPYC).", "r²SCAN+rVV10 potentials and edges of a bulk crystal in our DFT code, 2 runs (7 to 32 atoms): 7 to 22 s each on 16 vCPUs (AMD EPYC, Intel Xeon).", "HSE06 band edges of a bulk crystal in our DFT code (32 atoms): 7 s on 60 vCPUs (AMD EPYC).", "HSE06 band edges of a bulk crystal in our DFT code (7 atoms): 7 s on 16 vCPUs (AMD EPYC).", "r²SCAN+rVV10 relaxation of a slab in our DFT code, 2 runs (361 atoms): 2,593 to 3,097 s each on 60 vCPUs (Intel Xeon).", "r²SCAN+rVV10 single point of a slab in our DFT code, 2 runs (361 atoms): 279 to 575 s each on 60 vCPUs (AMD EPYC, Intel Xeon).", "r²SCAN+rVV10 relaxation of a slab in our DFT code, 3 runs (105 to 256 atoms): 252 to 315 s each on 16 vCPUs (AMD EPYC, Intel Xeon).", "r²SCAN+rVV10 single point of a slab in our DFT code, 3 runs (105 to 256 atoms): 107 to 170 s each on 16 vCPUs (AMD EPYC)."]}